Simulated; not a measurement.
{"material": "Fm-3m Th(111) on Pnma SrV₂O₆(100)", "family": "metals on semiconductors and insulators", "design": {"substrate": "SrV2O6", "film": "Th", "fit": 1}, "method": "Our DFT code. r²SCAN+rVV10 with PAW at 480 eV and a dipole correction, on two stoichiometric slabs that meet at one interface, in vacuum. A metal's slab is about 12 Å thick, and another's about 18 to 22 Å, or less in the densest crystals. The learned potential PET-MAD, with D3, thins the strained film, relaxes each slab's far face, and searches the placings of a few stored endings. It moves a magnetic metal, and some other magnets, only as a whole, and those thin as a usual metal does. For up to three pairs of endings, DFT then relaxes up to 6 Å on each side of the interface, with the rest of the film rigid, and the same atoms of each slab alone. The values are those of the pair with the highest work of separation less the cost of its two cuts, which is the potential's less what the bare slabs gain in DFT. Band edges are the unstrained bulk crystals' in HSE06, plus spin–orbit shifts from r²SCAN in VASP where an element is as heavy as Cu (in a magnet, only with Se, Br, Te or I). They are lined up by the atoms' potentials in each slab's middle, and followed to the interface along any field there. Where a metal's carriers enter r²SCAN's own bands, they are read just behind the relaxed atoms. The crystals were relaxed once beforehand in VASP's r²SCAN+rVV10, and PET-MAD ranked their faces.", "check_against_measurements": {"summary": "The barriers were compared with published measurements on 249 pairs, whatever face was measured and with a pair's two barriers related by its measured gap, and were 0.45 eV off for electrons and 0.53 for holes (root mean square), with the largest misses on wide gaps. Their differences between two substrates under one metal beat predicting none, though for electrons only narrowly without the gaps of over 5 eV, but those between two metals on one substrate didn't: they were 0.44 eV off against 0.38, though 70% of those measured at 0.2 eV or more had the right sign. The works were compared with those of 62 pairs, mostly from liquid drops on ceramics or glass and then raised by 28% (the median by which the solid metals' calculated surface energies exceed their liquids' measured surface tensions), and were 0.76 J/m² too high on average, most of all on nitrides, SiC and diamond, and their differences were worse than predicting none (1.04 against 0.54 J/m²). The dipole is unchecked. Where two metals' barriers were calculated to differ by 0.65 eV or more, the measured difference was typically a third of that, so a ranking of metals is the calculation's, and may not hold in real contacts. The 25 electron barriers that were calculated at 0.6 eV or less, with 1.5 eV or more for holes, were 0.5 eV too low on average. About a fifth of the library was added after this comparison: most of its magnets, ordered alloys and semimetals, every crystal of over 24 atoms, and those with Pr, Nd or a noble gas. Eleven electron barriers with those metals, seven of them Cr's, were then 0.77 eV off, or 0.43 without Cr on BN, which was 2.2 eV too low. Three more were stopped unfinished.", "properties": {"electron barrier": {"bar": "missed, with an error in a change of substrate of 0.63 eV, against a bar of 0.40 and 1.31 for predicting no change", "least_change_taken_as_resolved": "0.65 eV"}, "hole barrier": {"bar": "missed, with an error in a change of substrate of 0.80 eV, against a bar of 0.40 and 1.71 for predicting no change", "least_change_taken_as_resolved": "0.8 eV"}}, "failed": {"a barrier's change between two metals on one substrate": "an error of 0.44 eV, against a bar of 0.40 and 0.38 for predicting no change", "work of separation": "an error in a change of 1.04 J/m², against a bar of 0.45 and 0.54 for predicting no change"}}, "known_limit": "Against measurements of liquid metals on crystals with a gap, this method's works of separation did worse than predicting no change. They are those of ideal, clean faces, and can be many times the measured ones, above all on diamond, SiC and nitrides.", "no_result": "In the learned potential PET-MAD the two crystals' atoms mix at once, so the search found no abrupt interface.", "run_times": ["HSE06 band edges of a bulk crystal in our DFT code (36 atoms): 17 s on 60 vCPUs (AMD EPYC).", "r²SCAN+rVV10 potentials and edges of a bulk crystal in our DFT code (36 atoms): 26 s on 16 vCPUs (Intel Xeon)."]}